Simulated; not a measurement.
{"formula": "Cs2RbGdF6", "space_group": "P2_1/c", "property": "orbital make-up of the electronic states", "method": {"name": "r²SCAN, with Löwdin's projections of the states", "program": "our DFT code", "known_error": "In our tests on 61 crystals, our DFT code and VASP agreed within 0.05 eV on a centre and 1 point on a share nine times in ten, but another choice of orbitals often changes a share by 10 to 60% of itself, and typically moves a centre by 0.1 eV, or by 0.3 for an early metal's d and 0.7 for a metal's p."}, "notes": ["Our DFT code projects the states on free atoms' orbitals, made orthogonal by Löwdin's method, and our own script averages over energy, so counts and shares are approximate.", "A shell's centre is the mean energy of the middle 80% of its filled states, over all its element's atoms, and its marks are the means around their 10% and 90% points. Its count includes its share of the bonds, so a formally empty shell has one too.", "What a shell has below the lowest energy that is counted, as in the 2s bands of N, O and F, is left out, so its count can be short.", "r²SCAN puts Gd's filled 4f states about 3 eV too high, and its empty ones too low.", "Energies are from the valence-band top, and states are counted down to −12 eV, or −17 for Cs 5p and Rb 4p. A shell may have gaps between its marks, so its centre is a mean and needn't be a level. Weight in a distant band can pull a mark far out, and the centre too.", "The shares of the highest filled and the lowest empty state are means over any states that are degenerate with them. Those within 0.3 eV can differ, since a flatter band nearby can outweigh that state.", "The rest of the states lies in shells that aren't named, such as most elements' outer s, or in no orbital, as between the atoms. Most metals' empty p shells aren't projected on, so their neighbours' counts and shares take in part of that weight.", "The empty d shell of Cs isn't projected on, so the other atoms' shares take in part of that weight.", "The d shell of Gd is wide enough to take in part of the neighbours' states, so its weight in the filled states can be too high.", "These states are calculated without spin–orbit coupling, which would split Cs 5p, Gd 4f and Rb 4p.", "The remaining notes are on the crystal's structure and ground state.", "The gap of a halide in r²SCAN is typically 25 to 35% too narrow, by our tests.", "r²SCAN can choose the wrong magnetic order, or give one to a crystal that really has none."], "caution": "The crystal's structure or ground state is in some doubt; see the notes after the results.", "structure": {"cell": {"a": 6.833, "b": 6.906, "c": 11.824, "beta": 125.2}, "sites": [["Cs", "4e", 0.2583, 0.0336, 0.7495], ["Rb", "2a", 0, 0, 0], ["Gd", "2d", 0.5, 0, 0.5], ["F", "4e", 0.2009, 0.0282, 0.2777], ["F", "4e", 0.2791, 0.6895, 0.0365], ["F", "4e", 0.3605, 0.2433, 0.0461]], "relaxed_in": "r²SCAN", "starting_structure": "a guess, made by putting other elements into another crystal's structure, and relaxing or resizing it with learned potentials"}, "values": {"filled_shells": {"Cs 5p": {"electrons_per_atom": 5.9, "centre_eV": -5.32, "lower_mark_eV": -5.4, "upper_mark_eV": -4.7}, "Rb 4p": {"electrons_per_atom": 6.0, "centre_eV": -7.31, "lower_mark_eV": -7.4, "upper_mark_eV": -7.0}, "Gd 5d": {"electrons_per_atom": 1.0, "centre_eV": -1.91, "lower_mark_eV": -3.4, "upper_mark_eV": -1.6}, "Gd 4f": {"electrons_per_atom": 7.1, "centre_eV": -0.65, "lower_mark_eV": -1.6, "upper_mark_eV": 0.0}, "F 2p": {"electrons_per_atom": 5.7, "centre_eV": -1.38, "lower_mark_eV": -2.1, "upper_mark_eV": -0.8}}, "shares_within_0.3_eV_of_the_valence_band_top_percent": {"Gd 4f": 61, "F 2p": 38, "the rest": 2}, "shares_within_0.3_eV_of_the_conduction_band_bottom_percent": {"Gd 4f": 98, "F 2p": 1, "the rest": 1}, "shares_of_the_highest_filled_state_percent": {"Gd 4f": 57, "F 2p": 41, "the rest": 2}, "shares_of_the_lowest_empty_state_percent": {"Gd 4f": 98, "the rest": 2}, "other_spins_edge_below_the_valence_band_top_eV": 0.85, "other_spins_edge_above_the_conduction_band_bottom_eV": 0.04, "top_and_bottom_have_opposite_spins": true}, "ground_state": {"method": "r²SCAN", "program": "our DFT code", "energy_above_hull_meV_per_atom": 0, "magnetic_order": "ferromagnetic", "kind_of_order_is_decided_in_this_method": false}, "notes_on_the_results": {"notes": ["The highest energy at which Cs 5p holds most of the states is −5.17 eV, and the next band begins 2.85 eV above that. The highest energy at which Rb 4p holds most of the states is −7.27 eV, and the next band begins 1.70 eV above that.", "The remaining notes are on the crystal's structure and ground state.", "Learned potentials relaxed some other structures of this formula and put them higher, and DFT didn't calculate them, so one may still be lower.", "The magnetic order is undecided, since the lowest states are too close to rank with confidence."]}, "run_times": {"this_property": ["Our DFT code, r²SCAN single point with density of states (20 atoms, 48 k-points, 384-point k-mesh for the density of states, spin-polarised): 3.1 min on 16 vCPUs (Intel Xeon)."]}}